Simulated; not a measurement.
{"formula": "Ca4PtAg3", "space_group": "Pm", "property": "Bader charges", "method": {"name": "r²SCAN, with Bader's analysis of the density", "program": "our DFT code", "known_error": "In our tests on over 100 crystals, our DFT code's and VASP's mean charges of an element differed by 0.01 e in the median, and by about 0.3 e at most, in perchlorates, where our DFT code's match a calculation with all the electrons."}, "notes": ["Sites are numbered by element in the order of the structure's list, and are given only where an element's atoms differ by 0.05 e or more.", "A Bader charge is not an oxidation state: in a salt it's usually smaller, and in an alloy it also counts how the atoms share the space.", "Our own script averages the atoms' charges, and gives any maximum of the density on a bond between two like atoms of a non-metal or metalloid to those atoms.", "Electrons between the atoms, as in an electride, count as an atom's unless the density has a maximum there.", "The values leave out spin–orbit coupling."], "structure": {"cell": {"a": 5.877, "b": 4.566, "c": 7.609, "beta": 90.61}, "sites": [["Ca", "1a", 0, 0, 0], ["Ca", "1a", 0.2484, 0, 0.5156], ["Ca", "1b", 0.5082, 0.5, 0.1287], ["Ca", "1b", 0.7242, 0.5, 0.6617], ["Pt", "1a", 0.5042, 0, 0.8626], ["Ag", "1a", 0.7438, 0, 0.3639], ["Ag", "1b", 0.0063, 0.5, 0.2994], ["Ag", "1b", 0.2298, 0.5, 0.7898]], "relaxed_in": "r²SCAN", "starting_structure": "a guess, made by putting other elements into another crystal's structure, and relaxing or resizing it with learned potentials"}, "values": {"mean_charges_e": {"Ca": 1.36, "Pt": -1.9, "Ag": -1.18}, "charges_of_unlike_sites_e": {"Ag1": -1.18, "Ag2": -1.25, "Ag3": -1.11}, "mean_basin_volumes_Å3": {"Ca": 15.5, "Pt": 38.2, "Ag": 34.7}}, "ground_state": {"method": "r²SCAN", "program": "our DFT code", "energy_above_hull_meV_per_atom": 0, "magnetic_order": "none"}, "run_times": {"this_property": ["Our DFT code, r²SCAN single point with Bader charges (8 atoms, 420 k-points): 21 s on 16 vCPUs (AMD EPYC)."]}}